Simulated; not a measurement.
{"formula": "Pb2Cm2O7", "space_group": "Fd-3m", "property": "orbital make-up of the electronic states", "method": {"name": "r²SCAN, with Löwdin's projections of the states", "program": "our DFT code", "known_error": "In our tests on 61 crystals, our DFT code and VASP agreed within 0.05 eV on a centre and 1 point on a share nine times in ten, but another choice of orbitals often changes a share by 10 to 60% of itself, and typically moves a centre by 0.1 eV, or by 0.3 for an early metal's d and 0.7 for a metal's p."}, "notes": ["Our DFT code projects the states on free atoms' orbitals, made orthogonal by Löwdin's method, and our own script averages over energy, so counts and shares are approximate.", "A shell's centre is the mean energy of the middle 80% of its filled states, over all its element's atoms, and its marks are the means around their 10% and 90% points. Its count includes its share of the bonds, so a formally empty shell has one too.", "What a shell has below the lowest energy that is counted, as in the 2s bands of N, O and F, is left out, so its count can be short.", "Energies are from the valence-band top, and states are counted down to −12 eV, or −17 for Pb 6s. A shell may have gaps between its marks, so its centre is a mean and needn't be a level. Weight in a distant band can pull a mark far out, and the centre too.", "In reality the 5f states of Cm are much changed by spin–orbit coupling and by correlation, which are left out, so their figures are only a rough guide.", "The shares of the highest filled and the lowest empty state are means over any states that are degenerate with them. Those within 0.3 eV can differ, since a flatter band nearby can outweigh that state.", "The rest of the states lies in shells that aren't named, such as most elements' outer s, or in no orbital, as between the atoms. Most metals' empty p shells aren't projected on, so their neighbours' counts and shares take in part of that weight.", "The d shell of Cm is wide enough to take in part of the neighbours' states, so its weight in the filled states can be too high.", "These states are calculated without spin–orbit coupling, which would split Pb 6p.", "The remaining notes are on the crystal's structure and ground state.", "Nearly all the compounds of Cm from which the hull is built are copies of like elements' compounds, so a missing competing phase is likelier than usual.", "The ground state's two gaps alone don't show whether spin–orbit coupling has inverted the bands.", "With spin–orbit coupling a gap in r²SCAN is usually too narrow, unless the bands are inverted, so it needn't be nearer the real one than the gap without.", "r²SCAN can choose the wrong magnetic order, or give one to a crystal that really has none."], "structure": {"origin_choice": 2, "cell": {"a": 10.855}, "sites": [["Pb", "16c", 0, 0, 0], ["Cm", "16d", 0.5, 0.5, 0.5], ["O", "8b", 0.375, 0.375, 0.375], ["O", "48f", 0.3431, 0.125, 0.125]], "relaxed_in": "r²SCAN", "starting_structure": "a guess, made by putting other elements into another crystal's structure, with its cell estimated from like compounds, by learned potentials and a fit to DFT's volumes"}, "values": {"filled_shells": {"Pb 6s": {"electrons_per_atom": 0.9, "centre_eV": -7.64, "lower_mark_eV": -9.0, "upper_mark_eV": -5.6}, "Pb 6p": {"electrons_per_atom": 0.9, "centre_eV": -4.11, "lower_mark_eV": -5.1, "upper_mark_eV": -2.5}, "Cm 6d": {"electrons_per_atom": 1.1, "centre_eV": -3.21, "lower_mark_eV": -4.6, "upper_mark_eV": -1.8}, "Cm 5f": {"electrons_per_atom": 7.1, "centre_eV": -1.25, "lower_mark_eV": -2.5, "upper_mark_eV": -0.5}, "O 2p": {"electrons_per_atom": 4.9, "centre_eV": -2.79, "lower_mark_eV": -5.1, "upper_mark_eV": -1.1}}, "shares_within_0.3_eV_of_the_valence_band_top_percent": {"Cm 5f": 57, "O 2p": 39, "Cm 6d": 1, "Pb 6p": 1, "the rest": 2}, "shares_within_0.3_eV_of_the_conduction_band_bottom_percent": {"O 2p": 38, "Pb 6s": 28, "Cm 5f": 1, "Cm 6d": 1, "the rest": 31}, "shares_of_the_highest_filled_state_percent": {"Cm 5f": 52, "O 2p": 46, "Cm 6d": 1, "the rest": 2}, "shares_of_the_lowest_empty_state_percent": {"O 2p": 34, "Pb 6s": 29, "Cm 6d": 1, "the rest": 37}}, "ground_state": {"method": "r²SCAN", "program": "our DFT code", "energy_above_hull_meV_per_atom": 0, "magnetic_order": "antiferromagnetic"}, "notes_on_the_results": {"notes": ["The remaining notes are on the crystal's structure and ground state.", "At its size, the gap in r²SCAN is typically 20 to 40% too narrow, by our tests, and can be under half the real one."]}, "run_times": {"this_property": ["Our DFT code, r²SCAN single point with density of states (22 atoms, 5×5×5 k-mesh, 9×9×9 k-mesh for the density of states, spin-polarised): 1.8 min on 16 vCPUs (Intel Xeon)."]}}